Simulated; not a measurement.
{"formula": "GeIrSe", "space_group": "P2_1/c", "property": "Bader charges", "method": {"name": "r²SCAN, with Bader's analysis of the density", "program": "our DFT code", "known_error": "In our tests on over 100 crystals, our DFT code's and VASP's mean charges of an element differed by 0.01 e in the median, and by about 0.3 e at most, in perchlorates, where our DFT code's match a calculation with all the electrons."}, "notes": ["A Bader charge is not an oxidation state: in a salt it's usually smaller, and in an alloy it also counts how the atoms share the space.", "Our own script averages the atoms' charges, and gives any maximum of the density on a bond between two like atoms of a non-metal or metalloid to those atoms.", "The values leave out spin–orbit coupling."], "structure": {"cell": {"a": 6.155, "b": 6.15, "c": 6.263, "beta": 113.4}, "sites": [["Ge", "4e", 0.1551, 0.1416, 0.3257], ["Ir", "4e", 0.2286, 0.0035, 0.7089], ["Se", "4e", 0.3405, 0.6194, 0.6319]], "relaxed_in": "r²SCAN", "starting_structure": "a guess, made by putting other elements into another crystal's structure, and relaxing or resizing it with learned potentials"}, "values": {"mean_charges_e": {"Ge": 0.67, "Ir": -0.33, "Se": -0.34}, "mean_basin_volumes_Å3": {"Ge": 14.9, "Ir": 18.9, "Se": 20.6}}, "ground_state": {"method": "r²SCAN", "program": "our DFT code", "energy_above_hull_meV_per_atom": 0, "magnetic_order": "none"}, "notes_on_the_results": {"notes": ["The remaining notes are on the crystal's structure and ground state.", "An estimate puts this formula's other structure higher. It rests on a stored DFT result in our DFT code's r²SCAN+rVV10, shifted by a fit to the scale of our DFT code's r²SCAN. Only the shift depends on a structure that a learned potential relaxed.", "At its size, the gap in r²SCAN is typically 20 to 40% too narrow, by our tests, and can be under half the real one."]}, "run_times": {"this_property": ["Our DFT code, r²SCAN single point with Bader charges (12 atoms, 180 k-points): 68 s on 4 vCPUs (Intel Xeon)."]}}